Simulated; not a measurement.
{"formula": "CaIn3", "space_group": "P6_3/mmc", "property": "plasma frequency and Fermi velocity", "method": {"name": "r²SCAN", "program": "The DFT code and BoltzTraP2 26.3.1", "known_error": "In our tests on 28 metals, its plasma frequencies missed the measured ones by 13% in the median and were mostly too high, most of all in the magnets Fe and FeSn, at 1.7 and 2.6 times the measured."}, "notes": ["BoltzTraP2 interpolated the bands from 1350 irreducible k-points. The sums over the Fermi surface are at 300 K, without spin–orbit coupling. The plasma frequency is Drude's, unscreened. All electrons are taken to have one mean free path λ, which isn't calculated. Correlations that make electrons heavier are left out."], "values": {"plasma_frequency_eV": 5.56, "rms_fermi_velocity_1e5_m_per_s": 8.96, "resistivity_times_mean_free_path_1e-16_ohm_m2": 15.3, "lowest_plasma_frequency_eV": 5.4, "highest_plasma_frequency_eV": 5.85, "resistivity_times_mean_free_path_along_best_axis_1e-16_ohm_m2": 13.9, "resistivity_times_mean_free_path_along_worst_axis_1e-16_ohm_m2": 16.1}, "structure": {"cell": {"a": 6.756, "c": 5.244}, "sites": [["Ca", "2c", "1/3", "2/3", 0.25], ["In", "6h", 0.8408, 0.6816, 0.25]], "relaxed_in": "r²SCAN", "starting_structure": "a guess, made by putting other elements into another crystal's structure, and relaxing or resizing it with learned potentials"}, "ground_state": {"method": "r²SCAN", "program": "dft", "energy_above_hull_meV_per_atom": 46, "magnetic_order": "none"}, "notes_on_the_results": {"notes": ["The plasma frequency is 5.40 eV in the ab plane and 5.85 along c, with a root mean square of 5.56. On their own k-mesh, these sums have 0.38 states per eV and atom at the Fermi level.", "The resistivity times λ is 16.1 × 10⁻¹⁶ Ω m² in the ab plane and 13.9 along c, with a harmonic mean of 15.3.", "The remaining notes are on the crystal's structure and ground state.", "Another structure of this formula, one built by analogy with a form of EuIn₃, in space group Pm-3m, lies 17 meV per atom below the crystal."]}, "run_times": {"this_property": ["r²SCAN single point with band energies, 2 runs (8 atoms, 288 k-points): 14 s (bands at 40 k-points) and 15 s (bands at 98 k-points) on 4 vCPUs (AMD EPYC).", "r²SCAN single point with band energies, 7 runs (8 atoms, 288 k-points): from 8 s (bands at 240 k-points) to 18 s (bands at 1,350 k-points) on 16 vCPUs (AMD EPYC), summing to 89 s.", "BoltzTraP2, band interpolation and Boltzmann transport, 5 runs (8 atoms): from 9 s (4 bands, 40 irreducible k-points) to 26 s (5 bands, 1,350 irreducible k-points) on 4 vCPUs (AMD EPYC), summing to 72 s.", "Together these used 30 vCPU-minutes."]}}